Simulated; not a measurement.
{"subject": "Diffusion of Sn along the coincidence interface of Rh(111) with O-terminated α-quartz SiO2(0001)", "series": ["Solutes and the host's own atoms diffusing along the coincidence interface of Rh(111) with O-terminated α-quartz SiO2(0001), in which the moving element changes", "Diffusion of Sn along interfaces of Rh (fcc), in which the liner or cap changes"], "method": "Plane-wave PAW r²SCAN, at a cutoff of 540 eV, with no spin–orbit coupling, zero-point energy, tunnelling or entropy. The periodic cell has 160 sites and one defect, 9.7 Å from its images. Its size is fixed, as are the atoms at its second interface, 14.8 Å away through the Rh and 11.1 Å on the other side. The perfect crystal's cell has 108 sites, and meshes that are about as dense. A learned potential proposed the defect's forms and the hops between them, some of several atoms at once, from 4.5 Å into the Rh, where heights are negative, to 1.0 Å beyond the interface. The guest wasn't tried on the sites of the SiO2 or inside that, where it may lie lower. An optimiser of ours then relaxed on r²SCAN's forces the forms that might be lowest, and the forms and saddles of the lowest routes, aiming at 0.03 eV/Å, on 6 k-points and with a Gaussian smearing of 0.25 eV. Those runs had no spin. It passed by those of the host's hops that the potential, corrected by the case's DFT results, put about 0.3 eV or more under their route's top. For some lesser hop it found only a path that stays under the route's top, and no saddle. Hops in which atoms pass from site to site in a ring round the cell were left out. Each relaxed hop was traced from end to end, in steps that move no atom by more than about 1 Å, so a short one may have no points but its ends and its top. No frequencies were calculated. Each energy is a single point on 28 k-points, with a search for lower electronic states, extrapolated from a smearing of 0.15 eV. There the program solves a few k-points and interpolates to the rest, and the search's trials take a coarser mesh. The other methods are such single points on r²SCAN's deciding structures, on 28 k-points, scaled to their own volume of Rh: PBEsol (510 eV, lengths × 0.9943) and RPBE (510 eV, lengths × 1.0142). Lengths, charges and moments are r²SCAN's. A route is a chain of hops that carries Sn on without end, at least partly along the named direction, and its migration barrier is its highest point over that defect's lowest form. A guest and its vacancy or extra atom travel together, within about half the cell's width, so routes on which they part are left out. Each activation energy counts from the lowest state in its own cell, so where the interface binds the mover it can have a higher one than the crystal and still carry more. An activation energy adds the cost of forming that defect from the lowest state of Sn in the same cell, with the host's atoms taken from or given to the perfect crystal.", "known_errors": "In random cases without a gap, a second search, twice as hard and on another potential, changed the easiest direction's value by 0.03 eV on average (2% of the mean value), and by over 0.1 eV in 4 of 32, and the other direction's by 0.02 eV on average (1% of the mean value), and by over 0.1 eV in 3 of 32. In tests, mostly of metals' grain boundaries, a new search in a cell of about twice the area changed the easiest direction's value by 0.15 eV on average (8% of the mean value), and by over 0.1 eV in 7 of 12, and the other direction's by 0.13 eV on average (6% of the mean value), and by over 0.1 eV in 3 of 11. One ordered boundary or interface at 0 K isn't a real one, which is more disordered and has many routes.", "lab_check": "This sort missed its lab check, of activation energies along wires' interfaces. Differences between liners or caps were off by 0.39 eV, or 128% of their measured size. Real liners and caps are often amorphous, and ours are crystals.", "clean_interface": {"method": "r²SCAN", "surface_cells_of_wire_and_partner": [13, 4], "angle_between_their_shortest_lattice_vectors_deg": 13.9, "wire_strain_percent": 0, "partner_principal_strains_percent": [-1.5, -1.5], "wire_thickness_A": 14.8, "partner_thickness_A": 11.1, "wire_atoms_in_a_full_layer": 13, "wire_atoms_added_at_the_interface": 1, "wires_outer_layers": [{"atoms": 1, "spacing_from_the_partners_first_layer_A": -0.61}, {"atoms": 13, "spacing_from_the_partners_first_layer_A": 1.71}], "pairs_across_the_interface": {"Rh-O": {"shortest_A": 1.97, "within_2.5_A": {"pairs_per_nm2": 20.9, "mean_A": 2.13}}, "Rh-Si": {"shortest_A": 2.73, "within_3.04_A": {"pairs_per_nm2": 3.7, "mean_A": 2.9}}}, "work_of_parting_one_layer_within_the_wire_J_m2": 4.72, "found_by": "learned potentials' searches over translations and the number of the wire's atoms, with the lowest forms relaxed in r²SCAN. The orientation and termination were chosen, and the interface was kept sharp."}, "doubts": ["Some of these results are doubtful; see the notes after them."], "in_the_perfect_crystal": [{"defect": "Sn on a site", "searched": {"PET-MAD": {"starts": 5, "forms": 1}, "r²SCAN": {"forms": 1}}, "forms": [{"form": "A", "Sn": {"neighbours_A": {"Rh": [2.73, 2.73, 2.73, 2.73, 2.73, 2.73, 2.73, 2.73, 2.73, 2.73, 2.73, 2.73]}, "next_atom_beyond_those_A": 3.8, "Voronoi_volume_A3": 14.4, "from_the_nearest_Rh_site_A": 0.0, "Bader_charge_e": 0.91}, "over_the_lowest_form_eV": {"r²SCAN": 0.0}}], "lowest_form_over_the_lowest_state_of_Sn_here_eV": {"r²SCAN": 0.0, "PBEsol": 0.0, "RPBE": 0.0}}, {"defect": "Sn in place of Rh, with one Rh vacancy", "searched": {"PET-MAD": {"starts": 20, "forms": 4, "paths": 9}, "r²SCAN": {"forms": 2, "paths": 2, "further_tops_looked_at": 1}}, "forms": [{"form": "A", "Sn": {"neighbours_A": {"Rh": [2.67, 2.67, 2.67, 2.67, 2.73, 2.73, 2.79, 2.79, 2.79, 2.79, 2.84]}, "next_atom_beyond_those_A": 3.66, "Voronoi_volume_A3": 15.8, "from_the_nearest_Rh_site_A": 0.15, "Bader_charge_e": 0.87}, "emptiest_Rh_site_before_it_was_emptied": {"neighbours_A": {"Rh": [2.69, 2.69, 2.69, 2.69, 2.69, 2.69, 2.69, 2.69, 2.69, 2.69, 2.69, 2.69]}, "next_atom_beyond_those_A": 3.8, "Voronoi_volume_A3": 13.7}, "nearest_atom_to_that_site_now_A": 2.54, "Sn_to_that_A": 2.54, "over_the_lowest_form_eV": {"r²SCAN": 0.0}}, {"form": "B", "Sn": {"neighbours_A": {"Rh": [2.72, 2.72, 2.72, 2.73, 2.73, 2.73, 2.74, 2.74, 2.74, 2.74, 2.75, 2.75]}, "next_atom_beyond_those_A": 3.79, "Voronoi_volume_A3": 14.5, "from_the_nearest_Rh_site_A": 0.01, "Bader_charge_e": 0.9}, "emptiest_Rh_site_before_it_was_emptied": {"neighbours_A": {"Rh": [2.69, 2.69, 2.69, 2.69, 2.69, 2.69, 2.69, 2.69, 2.69, 2.69, 2.69, 2.69]}, "next_atom_beyond_those_A": 3.8, "Voronoi_volume_A3": 13.7}, "nearest_atom_to_that_site_now_A": 2.61, "Sn_to_that_A": 4.64, "over_the_lowest_form_eV": {"r²SCAN": 0.31}}], "lowest_form_over_the_lowest_state_of_Sn_here_eV": {"r²SCAN": 1.5, "PBEsol": 1.69, "RPBE": 1.39}, "main_hops": [{"hop": 1, "between_forms": ["A", "A"], "atoms_that_move_A": [["Sn", 2.4]], "Sn_at_the_top": {"neighbours_A": {"Rh": [2.49, 2.49, 2.49, 2.49]}, "next_atom_beyond_those_A": 2.97, "Voronoi_volume_A3": 17.8, "Bader_charge_e": 0.93}, "top_over_its_two_ends_eV": {"r²SCAN": [0.87, 0.87]}, "top_over_the_lowest_form_eV": {"r²SCAN": 0.87}}, {"hop": 2, "between_forms": ["A", "B"], "atoms_that_move_A": [["Rh", 2.58]], "Rh_at_the_top": {"neighbours_A": {"Rh": [2.45, 2.46, 2.47, 2.48, 2.87, 2.9, 2.93, 2.94]}, "next_atom_beyond_those_A": 3.42, "Voronoi_volume_A3": 17.2, "Bader_charge_e": 0.07}, "top_over_its_two_ends_eV": {"r²SCAN": [1.92, 1.62]}, "top_over_the_lowest_form_eV": {"r²SCAN": 1.92}}], "lowest_route_in_any_direction": {"hops_in_a_repeat": 7, "repeat_A": 2.69, "highest_hop": 2, "migration_barrier_eV": {"r²SCAN": 1.92, "PBEsol": 2.06, "RPBE": 1.77}}}, {"defect": "Sn as an interstitial, or on a site beside an interstitial Rh atom", "not_calculated": "The learned potential put this defect's forms, and any routes that it found, over 1 eV above another's."}], "at_the_interface": [{"defect": "Sn on a site", "searched": {"PET-MAD": {"starts": 42, "forms": 26}, "r²SCAN": {"forms": 6}}, "forms": [{"form": "A", "Sn": {"height_A": -0.53, "neighbours_A": {"O": [2.18]}, "next_atom_beyond_those_A": 2.66, "Voronoi_volume_A3": 15.0, "from_the_nearest_Rh_site_A": 0.39, "Bader_charge_e": 1.17}, "over_the_lowest_form_eV": {"r²SCAN": 0.0}}, {"form": "B", "Sn": {"height_A": -0.59, "neighbours_A": {"O": [2.0]}, "next_atom_beyond_those_A": 2.67, "Voronoi_volume_A3": 14.7, "from_the_nearest_Rh_site_A": 0.34, "Bader_charge_e": 1.22}, "host_atoms_well_off_their_sites": 1, "over_the_lowest_form_eV": {"r²SCAN": 0.02}}, {"form": "C", "Sn": {"height_A": -0.84, "neighbours_A": {"Rh": [2.69, 2.69, 2.73, 2.74, 2.74, 2.76, 2.76, 2.76, 2.78], "O": [3.0, 3.25, 3.31]}, "next_atom_beyond_those_A": 3.38, "Voronoi_volume_A3": 16.8, "from_the_nearest_Rh_site_A": 0.16, "Bader_charge_e": 0.86}, "host_atoms_well_off_their_sites": 1, "over_the_lowest_form_eV": {"r²SCAN": 0.07}}], "lowest_form_over_the_lowest_state_of_Sn_here_eV": {"r²SCAN": 0.0, "PBEsol": 0.37, "RPBE": 0.57}}, {"defect": "Sn in place of Rh, with one Rh vacancy", "searched": {"PET-MAD": {"starts": 292, "forms": 343, "paths": 358}, "r²SCAN": {"forms": 42, "paths": 17, "further_tops_looked_at": 13}}, "forms": [{"form": "A", "Sn": {"height_A": -0.43, "neighbours_A": {"O": [2.0]}, "next_atom_beyond_those_A": 2.65, "Voronoi_volume_A3": 15.0, "from_the_nearest_Rh_site_A": 0.48, "Bader_charge_e": 1.26}, "emptiest_Rh_site_before_it_was_emptied": {"height_A": 1.38, "neighbours_A": {"O": [1.97, 2.06, 2.07, 2.1]}, "next_atom_beyond_those_A": 2.46, "Voronoi_volume_A3": 12.4}, "nearest_atom_to_that_site_now_A": 1.91, "Sn_to_that_A": 3.14, "host_atoms_well_off_their_sites": 1, "over_the_lowest_form_eV": {"r²SCAN": 0.0}}, {"form": "B", "Sn": {"height_A": -0.57, "neighbours_A": {"O": [2.31, 3.0], "Rh": [2.68, 2.7, 2.71, 2.83, 2.86, 2.9, 3.01, 3.05]}, "next_atom_beyond_those_A": 3.37, "Voronoi_volume_A3": 17.6, "from_the_nearest_Rh_site_A": 0.57, "Bader_charge_e": 1.01, "moment_muB": -0.0}, "emptiest_Rh_site_before_it_was_emptied": {"height_A": -1.06, "neighbours_A": {"Rh": [2.46, 2.57, 2.61, 2.62, 2.64, 2.64, 2.66, 2.66, 2.68, 2.75], "O": [2.82, 2.99, 3.19]}, "next_atom_beyond_those_A": 3.69, "Voronoi_volume_A3": 13.6}, "nearest_atom_to_that_site_now_A": 2.44, "Sn_to_that_A": 2.65, "host_atoms_well_off_their_sites": 4, "over_the_lowest_form_eV": {"r²SCAN": 1.28}}, {"form": "C", "Sn": {"height_A": -0.9, "neighbours_A": {"Rh": [2.53, 2.63, 2.67, 2.7, 2.73, 2.74, 2.82, 2.87, 2.89], "O": [2.88, 2.98, 3.03]}, "next_atom_beyond_those_A": 3.5, "Voronoi_volume_A3": 15.9, "from_the_nearest_Rh_site_A": 0.31, "Bader_charge_e": 0.93}, "emptiest_Rh_site_before_it_was_emptied": {"height_A": -0.89, "neighbours_A": {"O": [2.19, 2.89], "Rh": [2.62, 2.62, 2.63, 2.66, 2.68, 2.73, 2.73, 2.77, 2.77], "Si": [2.95]}, "next_atom_beyond_those_A": 3.57, "Voronoi_volume_A3": 13.7}, "nearest_atom_to_that_site_now_A": 1.94, "Sn_to_that_A": 2.39, "host_atoms_well_off_their_sites": 2, "over_the_lowest_form_eV": {"r²SCAN": 1.3}}, {"form": "D", "Sn": {"height_A": -0.99, "neighbours_A": {"Rh": [2.49, 2.64, 2.68, 2.69, 2.69, 2.7, 2.71, 2.72, 2.76], "O": [2.81, 2.87]}, "next_atom_beyond_those_A": 3.3, "Voronoi_volume_A3": 15.2, "from_the_nearest_Rh_site_A": 0.11, "Bader_charge_e": 0.96}, "emptiest_Rh_site_before_it_was_emptied": {"height_A": -0.96, "neighbours_A": {"O": [2.27, 3.02], "Rh": [2.61, 2.63, 2.64, 2.65, 2.66, 2.68, 2.71, 2.72, 2.75]}, "next_atom_beyond_those_A": 3.48, "Voronoi_volume_A3": 14.5}, "nearest_atom_to_that_site_now_A": 2.32, "Sn_to_that_A": 2.69, "host_atoms_well_off_their_sites": 1, "over_the_lowest_form_eV": {"r²SCAN": 1.4}}, {"form": "E", "Sn": {"height_A": -0.9, "neighbours_A": {"Rh": [2.52, 2.69, 2.69, 2.73, 2.76, 2.76, 2.77, 2.78, 2.8], "O": [2.92, 3.05, 3.18, 3.36]}, "next_atom_beyond_those_A": 3.73, "Voronoi_volume_A3": 16.5, "from_the_nearest_Rh_site_A": 0.22, "Bader_charge_e": 0.91}, "emptiest_Rh_site_before_it_was_emptied": {"height_A": -0.96, "neighbours_A": {"O": [2.27, 3.02], "Rh": [2.61, 2.63, 2.64, 2.65, 2.66, 2.68, 2.71, 2.72, 2.75]}, "next_atom_beyond_those_A": 3.48, "Voronoi_volume_A3": 14.5}, "nearest_atom_to_that_site_now_A": 2.55, "Sn_to_that_A": 2.65, "host_atoms_well_off_their_sites": 2, "over_the_lowest_form_eV": {"r²SCAN": 1.62}}], "lowest_form_over_the_lowest_state_of_Sn_here_eV": {"r²SCAN": 0.03, "PBEsol": 0.0, "RPBE": 0.0}, "main_hops": [{"hop": 1, "between_forms": ["E", "B"], "atoms_that_move_A": [["Sn", 2.51]], "Sn_at_the_top": {"height_A": -0.58, "neighbours_A": {"O": [2.26, 2.6], "Rh": [2.51, 2.54, 2.6, 2.66]}, "next_atom_beyond_those_A": 2.95, "Voronoi_volume_A3": 18.2, "Bader_charge_e": 1.17, "moment_muB": -0.0}, "top_over_its_two_ends_eV": {"r²SCAN": [0.67, 1.01]}, "top_over_the_lowest_form_eV": {"r²SCAN": 2.29}}, {"hop": 2, "between_forms": ["one that isn't listed", "one that isn't listed"], "atoms_that_move_A": [["Rh", 2.56], ["O", 0.95]], "Rh_at_the_top": {"height_A": -0.97, "neighbours_A": {"Rh": [2.44, 2.5, 2.59, 2.79, 2.79], "Sn": [2.52], "O": [2.99, 3.06]}, "next_atom_beyond_those_A": 3.36, "Voronoi_volume_A3": 17.6, "Bader_charge_e": 0.0, "moment_muB": 0.42}, "top_over_the_lowest_form_eV": {"r²SCAN": 2.49}}, {"hop": 3, "between_forms": ["B", "one that isn't listed"], "atoms_that_move_A": [["Rh", 2.59]], "Rh_at_the_top": {"height_A": -1.04, "neighbours_A": {"O": [2.05], "Rh": [2.43, 2.58, 2.59, 2.69, 2.78], "Sn": [2.52]}, "next_atom_beyond_those_A": 3.24, "Voronoi_volume_A3": 15.7, "Bader_charge_e": 0.11, "moment_muB": 0.01}, "top_over_the_lowest_form_eV": {"r²SCAN": 2.51}}, {"hop": 4, "between_forms": ["one that isn't listed", "one that isn't listed"], "atoms_that_move_A": [["Rh", 2.59]], "Rh_at_the_top": {"height_A": -1.07, "neighbours_A": {"O": [2.08], "Rh": [2.37, 2.48, 2.77], "Sn": [2.54]}, "next_atom_beyond_those_A": 2.84, "Voronoi_volume_A3": 16.7, "Bader_charge_e": 0.15}, "top_over_the_lowest_form_eV": {"r²SCAN": 2.51}}, {"hop": 5, "between_forms": ["C", "D"], "atoms_that_move_A": [["Rh", 2.6], ["O", 0.95]], "Rh_at_the_top": {"height_A": -0.84, "neighbours_A": {"O": [2.21], "Rh": [2.39, 2.55, 2.79, 2.86], "Sn": [2.57]}, "next_atom_beyond_those_A": 3.19, "Voronoi_volume_A3": 17.6, "Bader_charge_e": 0.2, "moment_muB": 0.74}, "top_over_its_two_ends_eV": {"r²SCAN": [1.23, 1.13]}, "top_over_the_lowest_form_eV": {"r²SCAN": 2.52}}], "lowest_route_along_[-101]": {"highest_hop": 5, "migration_barrier_eV": {"r²SCAN": 2.52, "PBEsol": 3.1, "RPBE": 2.92}}, "lowest_route_along_[1-21]": {"highest_hop": 5, "migration_barrier_eV": {"r²SCAN": 2.52, "PBEsol": 3.1, "RPBE": 2.92}}}, {"defect": "Sn as an interstitial, or on a site beside an interstitial Rh atom", "searched": {"PET-MAD": {"starts": 318, "forms": 162, "paths": 649}, "r²SCAN": {"forms": 32, "paths": 8, "further_tops_looked_at": 11}}, "forms": [{"form": "A", "Sn": {"height_A": -0.35, "neighbours_A": {"O": [2.05, 2.24]}, "next_atom_beyond_those_A": 2.73, "Voronoi_volume_A3": 14.7, "from_the_nearest_Rh_site_A": 0.43, "Bader_charge_e": 1.34}, "Rh_atom_farthest_off_a_site": {"height_A": 1.02, "neighbours_A": {"O": [1.95, 1.97]}, "next_atom_beyond_those_A": 2.51, "Voronoi_volume_A3": 13.2, "from_the_nearest_Rh_site_A": 2.4}, "Sn_to_that_A": 4.32, "host_atoms_well_off_their_sites": 3, "over_the_lowest_form_eV": {"r²SCAN": 0.0}}, {"form": "B", "Sn": {"height_A": -0.48, "neighbours_A": {"O": [2.22]}, "next_atom_beyond_those_A": 2.68, "Voronoi_volume_A3": 15.7, "from_the_nearest_Rh_site_A": 0.44, "Bader_charge_e": 1.13}, "Rh_atom_farthest_off_a_site": {"height_A": 1.01, "neighbours_A": {"O": [1.98, 2.02]}, "next_atom_beyond_those_A": 2.23, "Voronoi_volume_A3": 12.7, "from_the_nearest_Rh_site_A": 2.23}, "Sn_to_that_A": 4.42, "host_atoms_well_off_their_sites": 2, "over_the_lowest_form_eV": {"r²SCAN": 0.09}}, {"form": "C", "Sn": {"height_A": -0.52, "neighbours_A": {"O": [2.22]}, "next_atom_beyond_those_A": 2.67, "Voronoi_volume_A3": 15.4, "from_the_nearest_Rh_site_A": 0.4, "Bader_charge_e": 1.14}, "Rh_atom_farthest_off_a_site": {"height_A": 1.02, "neighbours_A": {"O": [1.98, 2.01]}, "next_atom_beyond_those_A": 2.23, "Voronoi_volume_A3": 12.9, "from_the_nearest_Rh_site_A": 2.23}, "Sn_to_that_A": 4.5, "host_atoms_well_off_their_sites": 2, "over_the_lowest_form_eV": {"r²SCAN": 0.12}}, {"form": "D", "Sn": {"height_A": -1.0, "neighbours_A": {"Rh": [2.47, 2.6, 2.65, 2.66, 2.69, 2.71, 2.74, 2.81, 2.82, 2.88], "O": [2.9]}, "next_atom_beyond_those_A": 3.32, "Voronoi_volume_A3": 15.1, "from_the_nearest_Rh_site_A": 0.19, "Bader_charge_e": 0.89, "moment_muB": -0.0}, "Rh_atom_farthest_off_a_site": {"height_A": 1.05, "neighbours_A": {"O": [2.0, 2.0, 2.22]}, "next_atom_beyond_those_A": 2.47, "Voronoi_volume_A3": 13.1, "from_the_nearest_Rh_site_A": 2.32}, "Sn_to_that_A": 2.47, "host_atoms_well_off_their_sites": 2, "over_the_lowest_form_eV": {"r²SCAN": 0.89}}, {"form": "E", "Sn": {"height_A": -0.97, "neighbours_A": {"Rh": [2.5, 2.64, 2.67, 2.68, 2.69, 2.7, 2.73, 2.73, 2.86, 3.0], "O": [2.79, 2.95], "Si": [3.24]}, "next_atom_beyond_those_A": 3.69, "Voronoi_volume_A3": 14.5, "from_the_nearest_Rh_site_A": 0.08, "Bader_charge_e": 0.97, "moment_muB": -0.0}, "Rh_atom_farthest_off_a_site": {"height_A": 0.85, "neighbours_A": {"O": [2.01, 2.14]}, "next_atom_beyond_those_A": 2.41, "Voronoi_volume_A3": 13.6, "from_the_nearest_Rh_site_A": 2.26}, "Sn_to_that_A": 2.5, "host_atoms_well_off_their_sites": 1, "over_the_lowest_form_eV": {"r²SCAN": 1.58}}], "lowest_form_over_the_lowest_state_of_Sn_here_eV": {"r²SCAN": 0.62, "PBEsol": 1.33, "RPBE": 1.44}, "main_hops": [{"hop": 1, "between_forms": ["one that isn't listed", "one that isn't listed"], "atoms_that_move_A": [["Rh", 2.65], ["Rh", 2.36], ["Sn", 2.13], ["O", 0.86]], "Sn_at_the_top": {"height_A": 0.36, "neighbours_A": {"O": [2.12, 2.13]}, "next_atom_beyond_those_A": 2.51, "Voronoi_volume_A3": 13.6, "Bader_charge_e": 1.52}, "top_over_the_lowest_form_eV": {"r²SCAN": 2.97}}, {"hop": 2, "between_forms": ["E", "D"], "atoms_that_move_A": [["Sn", 2.67], ["Rh", 2.42], ["Rh", 2.35]], "Sn_at_the_top": {"height_A": -0.94, "neighbours_A": {"Rh": [2.45, 2.53, 2.53, 2.54, 2.54]}, "next_atom_beyond_those_A": 2.93, "Voronoi_volume_A3": 16.4, "Bader_charge_e": 0.91}, "top_over_its_two_ends_eV": {"r²SCAN": [1.47, 2.16]}, "top_over_the_lowest_form_eV": {"r²SCAN": 3.05}}], "lowest_route_along_[-101]": {"hops_in_a_repeat": 12, "repeat_A": {"[-101]": 2.69, "[1-21]": 9.31}, "highest_hop": 2, "migration_barrier_eV": {"r²SCAN": 3.05, "PBEsol": 3.18, "RPBE": 2.8}}, "lowest_route_along_[1-21]": {"hops_in_a_repeat": 12, "repeat_A": {"[-101]": 2.69, "[1-21]": 9.31}, "highest_hop": 2, "migration_barrier_eV": {"r²SCAN": 3.05, "PBEsol": 3.18, "RPBE": 2.8}}}], "result": {"in the perfect crystal": {"carried_in_r²SCAN_by": "Sn in place of Rh, with one Rh vacancy", "activation_energy_eV": {"r²SCAN": 3.42, "PBEsol": 3.75, "RPBE": 3.17}}, "along [-101]": {"carried_in_r²SCAN_by": "Sn in place of Rh, with one Rh vacancy", "activation_energy_eV": {"r²SCAN": 2.55, "PBEsol": 3.1, "RPBE": 2.92}}, "along [1-21]": {"carried_in_r²SCAN_by": "Sn in place of Rh, with one Rh vacancy", "activation_energy_eV": {"r²SCAN": 2.55, "PBEsol": 3.1, "RPBE": 2.92}}, "segregation_energy_eV_negative_if_bound": {"r²SCAN": -0.92, "PBEsol": -1.33, "RPBE": -1.46}, "easiest_top_over_the_lowest_state_in_the_perfect_crystal_eV": {"r²SCAN": 1.63, "PBEsol": 1.77, "RPBE": 1.45}, "easiest_direction_less_the_perfect_crystal_eV": {"r²SCAN": -0.87, "PBEsol": -0.65, "RPBE": -0.25}, "agreement": "The methods agree on the sign. In r²SCAN, PBEsol and RPBE the activation energy is lower along the interface. They span 0.62 eV, or 71% of the largest.", "with_the_segregation_energy_counted": {"about": "That difference plus the segregation energy is the change in the activation energy of the flux of Sn, while it's dilute and in equilibrium with the perfect crystal. A strongly bound one soon fills its sites, and then gains less.", "easiest_direction_less_the_perfect_crystal_eV": {"r²SCAN": -1.79, "PBEsol": -1.98, "RPBE": -1.71}, "agreement": "The methods agree on the sign. In r²SCAN, PBEsol and RPBE that flux has a lower activation energy along the interface. They span 0.27 eV, or 14% of the largest."}, "log10_rates": {"about": "The common logarithm of (kT/h) exp(−E/kT), per second, with that activation energy as E. The prefactor is assumed, and entropies and correlation are left out, so it may be off by a few powers of ten.", "at_100_C": {"easiest direction": {"r²SCAN": -21.5, "PBEsol": -29.0, "RPBE": -26.5, "spread": 7.5}, "perfect crystal": {"r²SCAN": -33.3, "PBEsol": -37.8, "RPBE": -29.9, "spread": 7.9}}, "at_400_C": {"easiest direction": {"r²SCAN": -5.9, "PBEsol": -10.1, "RPBE": -8.7, "spread": 4.2}, "perfect crystal": {"r²SCAN": -12.5, "PBEsol": -14.9, "RPBE": -10.6, "spread": 4.3}}}}, "structures": {"of": "Sn in place of Rh, with one Rh vacancy, at the interface, relaxed in r²SCAN", "cell_A": [[9.4058, 2.3273, 0.0], [-6.7184, 6.982, 0.0], [1.2485, 0.1723, 25.9086]], "interface_at_z_A": 12.95, "symbols": "Si Si Si Si O O O O O O O O Rh Rh Rh Rh Rh Rh Rh Rh Rh Rh Rh Rh Rh O O O O O O O O Si Si Si Si O O O O O O O O Si Si Si Si O O O O O O O O Si Si Si Si O O O O O O O O Si Si Si Si O O O O O O O O Rh Rh Rh Rh Rh Rh Rh Rh Rh Rh Rh Rh Rh Rh Rh Rh Rh Rh Rh Rh Rh Rh Rh Rh Rh Rh Rh Rh Rh Rh Rh Rh Rh Rh Rh Rh Rh Rh Rh Rh Rh Rh Rh Rh Rh Rh Rh Rh Rh Rh Rh Rh Rh Rh Rh Rh Rh Rh Rh Rh Rh Rh Rh Rh Rh Rh Rh Rh Rh Rh Rh Rh Rh Rh Rh Rh Rh Sn", "lowest_form_A": [[6.76, 2.8, 22.11], [3.54, 5.82, 22.06], [2.09, 1.31, 22.21], [-1.37, 5.14, 22.06], [6.55, 1.61, 23.21], [3.37, 4.38, 22.75], [-4.51, 6.91, 23.08], [-1.42, 3.8, 22.94], [-1.53, 6.42, 23.09], [1.36, 2.38, 23.24], [3.61, 6.9, 23.31], [6.4, 4.16, 22.87], [-2.98, 6.44, 24.56], [2.43, 1.87, 24.94], [1.06, 4.14, 24.84], [-0.33, 6.39, 24.82], [5.12, 1.81, 24.82], [3.71, 4.15, 24.73], [2.33, 6.46, 24.86], [1.05, 8.77, 24.84], [6.4, 4.16, 24.82], [5.03, 6.44, 24.83], [3.72, 8.83, 24.82], [-0.25, 1.8, 24.83], [-1.66, 4.07, 24.86], [5.1, 1.32, 13.64], [1.15, 3.97, 13.76], [9.22, 1.74, 13.98], [5.49, 6.01, 13.64], [0.36, 6.44, 13.84], [3.97, 3.63, 13.72], [-4.1, 6.14, 14.5], [7.98, 4.1, 13.99], [1.1, 5.32, 14.74], [4.48, 2.42, 14.7], [-3.65, 4.66, 14.95], [8.89, 3.07, 14.84], [5.63, 3.04, 15.63], [2.55, 5.85, 15.23], [0.83, 1.52, 15.33], [-2.1, 4.72, 15.39], [0.35, 4.92, 16.11], [3.38, 1.72, 15.65], [4.96, 6.31, 16.16], [8.15, 2.56, 16.18], [6.66, 2.55, 16.78], [3.43, 6.0, 16.58], [1.99, 1.42, 16.44], [-1.14, 4.65, 16.68], [-0.48, 8.05, 17.23], [3.38, 4.62, 17.4], [-4.82, 6.98, 17.21], [-1.22, 3.19, 17.34], [-1.48, 5.75, 17.83], [1.84, 2.52, 17.61], [2.98, 7.21, 17.56], [6.6, 3.53, 18.05], [-0.95, 7.14, 18.47], [2.53, 3.72, 18.43], [3.73, 8.45, 18.3], [7.33, 4.87, 18.55], [-2.14, 7.84, 19.3], [1.38, 4.58, 19.16], [9.28, 2.31, 19.03], [6.2, 5.9, 19.01], [0.31, 6.92, 19.46], [3.54, 3.23, 19.58], [4.74, 7.97, 19.46], [-1.09, 2.26, 19.8], [1.06, 5.73, 20.24], [4.36, 2.08, 20.34], [5.69, 6.88, 20.16], [9.11, 3.27, 20.32], [5.8, 2.62, 20.83], [2.37, 6.25, 21.01], [1.17, 1.27, 20.89], [-2.48, 5.28, 20.9], [0.09, 5.16, 21.39], [3.57, 1.63, 21.68], [4.91, 6.0, 21.25], [8.28, 2.64, 21.55], [-2.91, 5.53, 1.06], [2.52, 0.88, 1.05], [1.17, 3.22, 1.11], [-0.21, 5.53, 1.03], [-1.53, 7.85, 1.12], [3.84, 3.21, 1.04], [2.49, 5.53, 1.12], [1.16, 7.88, 1.05], [6.53, 3.22, 1.04], [5.15, 5.54, 1.05], [3.85, 7.87, 1.06], [-0.18, 0.86, 1.1], [-1.55, 3.21, 1.11], [-1.54, 4.74, 3.28], [-2.86, 7.08, 3.29], [2.51, 2.42, 3.26], [1.16, 4.76, 3.27], [-0.19, 7.07, 3.26], [5.2, 2.42, 3.28], [3.85, 4.75, 3.26], [2.5, 7.07, 3.3], [7.88, 2.42, 3.25], [6.54, 4.74, 3.27], [-4.22, 4.76, 3.24], [-5.55, 7.07, 3.26], [-0.18, 2.42, 3.27], [-0.17, 3.99, 5.46], [-1.51, 6.31, 5.47], [3.86, 1.66, 5.48], [2.52, 3.98, 5.46], [1.18, 6.32, 5.47], [6.54, 1.66, 5.48], [5.2, 3.99, 5.47], [3.86, 6.31, 5.47], [2.51, 8.64, 5.47], [7.89, 3.98, 5.47], [-2.87, 3.98, 5.46], [-4.2, 6.31, 5.48], [1.17, 1.66, 5.46], [1.17, 3.23, 7.66], [-0.15, 5.55, 7.65], [-1.5, 7.87, 7.67], [3.86, 3.22, 7.68], [2.53, 5.54, 7.71], [1.19, 7.88, 7.67], [6.56, 3.23, 7.67], [5.22, 5.55, 7.64], [3.87, 7.88, 7.68], [-0.17, 0.9, 7.65], [-1.5, 3.23, 7.67], [-2.84, 5.54, 7.67], [2.52, 0.89, 7.67], [2.54, 2.43, 9.86], [1.22, 4.76, 9.9], [-0.14, 7.1, 9.81], [5.22, 2.46, 9.82], [3.86, 4.76, 9.87], [2.56, 7.09, 9.92], [7.89, 2.43, 9.9], [6.55, 4.75, 9.87], [5.22, 7.11, 9.83], [-5.54, 7.1, 9.86], [-0.18, 2.44, 9.85], [-1.48, 4.76, 9.9], [-2.84, 7.08, 9.85], [3.86, 1.63, 11.96], [2.53, 4.04, 12.24], [1.18, 6.4, 12.0], [6.5, 1.7, 12.02], [5.22, 4.02, 11.99], [3.92, 6.39, 12.06], [2.5, 8.67, 12.03], [7.9, 4.01, 12.04], [-2.8, 4.0, 11.98], [1.2, 1.7, 11.97], [-0.14, 4.01, 12.04], [-1.47, 6.28, 12.01], [-4.21, 6.41, 12.52]], "top_of_the_easiest_route_A": [[6.76, 2.8, 22.11], [3.54, 5.82, 22.06], [2.09, 1.31, 22.21], [-1.37, 5.14, 22.06], [6.55, 1.61, 23.21], [3.37, 4.38, 22.75], [-4.51, 6.91, 23.08], [-1.42, 3.8, 22.94], [-1.53, 6.42, 23.09], [1.36, 2.38, 23.24], [3.61, 6.9, 23.31], [6.4, 4.16, 22.87], [-2.98, 6.44, 24.56], [2.43, 1.87, 24.94], [1.06, 4.14, 24.84], [-0.33, 6.39, 24.82], [5.12, 1.81, 24.82], [3.71, 4.15, 24.73], [2.33, 6.46, 24.86], [1.05, 8.77, 24.84], [6.4, 4.16, 24.82], [5.03, 6.44, 24.83], [3.72, 8.83, 24.82], [-0.25, 1.8, 24.83], [-1.66, 4.07, 24.86], [4.88, 1.51, 13.73], [1.12, 4.43, 13.64], [9.56, 1.84, 14.07], [5.52, 6.0, 13.68], [0.32, 6.91, 14.22], [3.91, 3.84, 13.78], [-3.76, 6.26, 14.33], [7.95, 4.01, 13.95], [1.11, 5.61, 14.78], [4.36, 2.65, 14.79], [-3.62, 4.72, 14.88], [8.93, 3.11, 14.86], [5.58, 3.17, 15.69], [2.6, 6.04, 15.24], [0.72, 1.72, 15.46], [-2.02, 4.78, 15.38], [0.42, 5.0, 16.13], [3.28, 1.93, 15.75], [4.98, 6.52, 16.16], [8.12, 2.54, 16.14], [6.65, 2.6, 16.77], [3.47, 6.12, 16.6], [1.91, 1.58, 16.52], [-1.04, 4.7, 16.72], [-0.52, 8.11, 17.22], [3.42, 4.7, 17.36], [-4.86, 7.08, 17.21], [-1.2, 3.24, 17.34], [-1.46, 5.8, 17.83], [1.79, 2.63, 17.74], [3.0, 7.28, 17.61], [6.65, 3.57, 18.06], [-0.97, 7.21, 18.48], [2.57, 3.85, 18.45], [3.74, 8.54, 18.32], [7.34, 4.92, 18.56], [-2.19, 7.91, 19.27], [1.42, 4.75, 19.13], [9.28, 2.38, 19.03], [6.19, 5.95, 18.98], [0.27, 7.03, 19.5], [3.58, 3.34, 19.6], [4.77, 8.05, 19.46], [-1.09, 2.33, 19.82], [1.04, 5.83, 20.27], [4.35, 2.14, 20.34], [5.68, 6.92, 20.15], [9.1, 3.33, 20.33], [5.8, 2.63, 20.82], [2.35, 6.32, 21.06], [1.17, 1.3, 20.88], [-2.49, 5.29, 20.91], [0.07, 5.18, 21.36], [3.56, 1.66, 21.67], [4.88, 6.01, 21.21], [8.27, 2.66, 21.54], [-2.91, 5.51, 1.06], [2.52, 0.86, 1.04], [1.16, 3.2, 1.12], [-0.21, 5.51, 1.03], [-1.54, 7.83, 1.12], [3.84, 3.19, 1.04], [2.49, 5.51, 1.12], [1.16, 7.85, 1.04], [6.53, 3.2, 1.04], [5.15, 5.52, 1.05], [3.85, 7.84, 1.06], [-0.18, 0.84, 1.1], [-1.55, 3.19, 1.1], [-1.54, 4.7, 3.28], [-2.86, 7.04, 3.29], [2.5, 2.38, 3.26], [1.16, 4.72, 3.27], [-0.19, 7.03, 3.26], [5.2, 2.38, 3.28], [3.85, 4.71, 3.26], [2.51, 7.04, 3.29], [7.88, 2.38, 3.24], [6.54, 4.7, 3.26], [-4.22, 4.72, 3.24], [-5.56, 7.04, 3.26], [-0.18, 2.38, 3.27], [-0.18, 3.93, 5.45], [-1.52, 6.25, 5.46], [3.86, 1.6, 5.46], [2.52, 3.93, 5.47], [1.18, 6.26, 5.46], [6.54, 1.6, 5.46], [5.2, 3.93, 5.46], [3.86, 6.25, 5.47], [2.51, 8.58, 5.47], [7.89, 3.93, 5.46], [-2.88, 3.92, 5.46], [-4.22, 6.25, 5.48], [1.17, 1.6, 5.48], [1.16, 3.16, 7.65], [-0.16, 5.47, 7.62], [-1.51, 7.8, 7.65], [3.85, 3.15, 7.66], [2.52, 5.48, 7.72], [1.19, 7.8, 7.64], [6.56, 3.13, 7.67], [5.21, 5.47, 7.65], [3.86, 7.8, 7.71], [-0.16, 0.8, 7.66], [-1.51, 3.11, 7.64], [-2.85, 5.46, 7.66], [2.51, 0.83, 7.64], [2.54, 2.37, 9.84], [1.21, 4.68, 9.89], [-0.16, 7.0, 9.75], [5.24, 2.35, 9.82], [3.85, 4.69, 9.87], [2.5, 7.0, 10.01], [7.9, 2.29, 9.96], [6.56, 4.62, 9.86], [5.22, 7.02, 9.83], [-5.5, 7.01, 9.88], [-0.17, 2.33, 9.87], [-1.48, 4.62, 9.78], [-2.84, 7.02, 9.79], [3.92, 1.64, 11.9], [2.56, 4.01, 12.22], [5.22, 3.88, 11.98], [3.96, 6.29, 12.04], [2.75, 8.68, 12.13], [7.93, 3.92, 12.01], [-2.84, 3.86, 11.95], [-4.14, 6.3, 12.12], [1.3, 1.61, 11.96], [-0.09, 3.87, 12.0], [0.71, 7.45, 12.11], [-1.74, 6.66, 14.44], [-1.49, 6.12, 11.99]]}, "notes_on_the_results": {"doubts": ["For Sn as an interstitial, or on a site beside an interstitial Rh atom, at the interface: the host can rebuild around it into a structure that is 0.07 eV lower in r²SCAN, at the relaxations' settings. That was set aside, so its forms here are only metastable, and a route through rebuilt ones might have a lower top.", "For Sn as an interstitial, or on a site beside an interstitial Rh atom, at the interface: its highest hop along [-101] moves 3 atoms at once, by 7.4 Å in all, in a cell only 9.7 Å wide, so its barrier may depend on that width.", "For Sn as an interstitial, or on a site beside an interstitial Rh atom, at the interface: its highest hop along [1-21] moves 3 atoms at once, by 7.4 Å in all, in a cell only 9.7 Å wide, so its barrier may depend on that width."]}, "run_times": ["search for forms and paths on the learned potential PET-MAD, 30 runs (107 to 161 atoms): 2 to 3,283 s each on 8 vCPUs (AMD EPYC, AMD EPYC 9755, Intel Xeon).", "search for forms and paths on the learned potential PET-MAD, 3 runs (159 to 161 atoms): 32 to 10,176 s each on 16 vCPUs (AMD EPYC, AMD EPYC 9755).", "force constants on the learned potential PET-MAD, from which DFT's optimiser starts, 35 runs (159 to 161 atoms): 50 to 378 s each on 8 vCPUs (AMD EPYC, AMD EPYC 9755, Intel Xeon).", "r²SCAN relaxations of forms, paths and saddles in the DFT code, 41 runs (159 to 161 atoms): 12 to 489 s each on one H100.", "r²SCAN single point, with a search for lower electronic states, in the DFT code, 26 runs (107 to 161 atoms): 39 to 115 s each on one H100.", "PBEsol stresses of the perfect crystal, for its lattice, in the DFT code (1 atoms): 6 s on 16 vCPUs (AMD EPYC).", "PBEsol single point, with a search for lower electronic states, in the DFT code, 12 runs (107 to 161 atoms): 22 to 30 s each on one H100.", "RPBE stresses of the perfect crystal, for its lattice, in the DFT code (1 atoms): 5 s on 16 vCPUs (AMD EPYC).", "RPBE single point, with a search for lower electronic states, in the DFT code, 11 runs (107 to 161 atoms): 24 to 34 s each on one H100.", "RPBE single point, with a search for lower electronic states, in the DFT code (160 atoms): 27 s on one H200.", "r²SCAN relaxations of forms, paths and saddles in the DFT code, 5 runs (107 to 108 atoms): 302 to 673 s each on 8 vCPUs (AMD EPYC, AMD EPYC 9755, Intel Xeon).", "r²SCAN single point, with a search for lower electronic states, in the DFT code (108 atoms): 37 s on one H200."]}